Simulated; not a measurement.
{"formula": "Y2O2(SeO4)", "space_group": "I4_1/acd", "property": "dielectric response", "method": {"name": "r²SCAN perturbation theory, at 0 K", "program": "dft", "known_error": "In our tests against measurements, in r²SCAN, electronic permittivities of main-group and closed-shell compounds were typically 4% too high (65 crystals), and static ones under 20 were 4% off (85, mostly measured at room temperature)."}, "notes": ["The indices and the reflectance, at normal incidence, hold well below the gap and above the vibrations, and the polarisability is by Clausius and Mossotti's relation. A single permittivity is a mean over directions, and the single index and the reflectance follow from the mean electronic permittivity. The principal indices are listed lowest first, and the birefringence is their spread.", "Tensors have x along a and y in the plane of a and b, and a Born tensor is that of the atom at its site's listed position, with a row for each direction of the field. An element's sites are numbered in the structure's order.", "The listed frequencies are harmonic, at Γ and transverse, with each degenerate set given once. Stability away from Γ wasn't calculated.", "The remaining notes are on the crystal's structure and ground state.", "The gap in r²SCAN is typically 20 to 30% too narrow, by our tests."], "structure": {"origin_choice": 2, "cell": {"a": 5.54, "c": 29.59}, "sites": [["Y", "16d", 0, 0.25, 0.0375], ["Se", "8a", 0, 0.25, 0.375], ["O", "16e", 0.2403, 0, 0.25], ["O", "32g", 0.1598, 0.0877, 0.8387]], "relaxed_in": "r²SCAN", "starting_structure": "a guess, made by putting other elements into another crystal's structure, and relaxing or resizing it with learned potentials"}, "values": {"static_permittivity": 12.4, "electronic_permittivity": 3.74, "ionic_permittivity": 8.67, "refractive_index": 1.93, "principal_refractive_indices": [1.931, 1.931, 1.939], "birefringence": 0.008, "reflectance_below_the_gap": 0.101, "electronic_polarisability_Å3_per_formula_unit": 12.9, "static_permittivity_tensor": [[13.5, 0, 0], [0, 13.5, 0], [0, 0, 10.2]], "electronic_permittivity_tensor": [[3.73, 0, 0], [0, 3.73, 0], [0, 0, 3.76]], "born_charges_e": [{"site": "Y", "mean": 3.87, "tensor": [[4.05, 0.15, 0], [-0.35, 4.02, 0], [0, 0, 3.55]]}, {"site": "Se", "mean": 3.83, "tensor": [[3.86, 0, 0], [0, 3.86, 0], [0, 0, 3.76]]}, {"site": "O1", "mean": -2.47, "tensor": [[-2.67, 0, 0], [0, -2.67, 0.21], [0, 0.11, -2.06]]}, {"site": "O2", "mean": -1.66, "tensor": [[-1.63, 0.21, 0.43], [0.2, -1.66, -0.45], [0.4, -0.42, -1.69]]}], "infrared_active_frequencies_cm-1": [59, 99, 156, 161, 175, 178, 261, 277, 291, 306, 317, 362, 402, 403, 424, 450, 517, 797, 818, 882], "permittivity_that_each_adds": [0.02, 2.67, 0.07, 0.0, 0.01, 1.35, 0.01, 0.01, 0.15, 0.07, 0.82, 1.55, 0.81, 0.19, 0.4, 0.0, 0.24, 0.23, 0.0, 0.09], "other_optical_frequencies_cm-1": [70, 139, 142, 142, 148, 153, 156, 167, 172, 173, 173, 174, 176, 177, 212, 227, 256, 257, 258, 265, 271, 278, 294, 310, 324, 328, 355, 356, 364, 369, 374, 395, 395, 401, 449, 460, 486, 487, 492, 493, 517, 522, 588, 600, 600, 605, 605, 797, 809, 810, 818, 827, 828, 843, 844, 923], "highest_polar_longitudinal_frequency_cm-1": 923}, "ground_state": {"method": "r²SCAN", "program": "dft", "energy_above_hull_meV_per_atom": 0, "magnetic_order": "none"}, "notes_on_the_results": {"notes": ["Of the 8.67 that the ions add to the mean permittivity, 2.67 comes from the vibration at 99 cm⁻¹ (kinetic energy 37% O, 33% Y and 30% Se), 1.55 from that at 362 cm⁻¹ (81% O and 18% Y) and 1.35 from that at 178 cm⁻¹ (42% Y, 33% O and 25% Se). The polar vibrations' mean frequency, weighted by what each adds and taken over inverse squares, is 157 cm⁻¹.", "The lowest optical vibration's kinetic energy is 84% Y and 15% O, and the highest one's 75% O and 24% Se.", "The structure's symmetry forbids piezoelectricity."]}, "run_times": {"this_property": ["r²SCAN DFPT Γ-point phonons, permittivity and Born charges with their ground state (36 atoms, 25 k-points, further k-points of its own for the field's response): 72 s on 16 vCPUs (AMD EPYC)."]}}